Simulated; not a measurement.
{"series": "Ir clusters on bare bixbyite In₂O₃(111)", "what_changes": "the number of atoms", "about": "These values are gathered from the members' own records, and the series may have further members that aren't given here. A pair of members is compared in the methods that have both. The methods disagree on it if two put it in opposite orders, each by more than any stated margin, and it's otherwise too close to tell if one is within that margin. Signs are counted likewise. A percentage is null where the mean size is within the margin. Agreement between methods doesn't show that they're right.", "quantities": [{"quantity": "energy per atom over the bulk metal, in eV", "methods_and_checks": ["Slab DFT in our DFT code, on the lowest flat and heaped clusters that a search with learned potentials and DFT found. Each semilocal method relaxed those, and any hybrid's or VASP's values are single points. A positive binding is a gain. One that breaks or much stretches a bond of the slab counts as reacted, and is used only where no other was found, or where most clusters react. A cluster is heaped if an atom sits on top of others, or stands over 1.2 Å above one and clearly further from the slab, so an upright one counts. Any other is called flat, and can be tilted, puckered or even three-dimensional. Either may be a saddle. This method missed our own marks against measurements. In r²SCAN+rVV10, dimers' binding on metals had a median error of 47% (0.09 eV; always guessing the measured median gives 34%), too strong in 6 of 14, with the right sign in 10 of 11 changes over 0.1 eV. Lone atoms' binding, nearly all on metals, had a median error of 26% (0.53 eV; always guessing the measured median gives 15%), too strong in 21 of 26, with the right sign in 48 of 62 changes over 0.1 eV. Whether the flat cluster of six is the lower gave the observed wetting in 50 of 59 pairs, and wrongly said 'wets' in 9 and 'does not wet' in 0, while guessing that metals alone are wetted gets 50. No nitride, silica or passivated face was among these. The search can miss a form's lowest cluster, and the slab, its mesh or a sheet's cell can be too small. A search of twice the effort from another seed, on 25 random pairs whose surface mostly stays intact, ended over 0.1 eV lower for 8 of 129 structures and as much higher for 1 (by at most 1.2 eV, or 11% of that one's binding against free atoms). It found 6 forms that the first hadn't, and missed 3. With a denser mesh (and a metal one layer thicker) or a wider sheet, the binding per atom of 12 clusters of four against free atoms moved by at most 0.09 eV (2%). Heaped less flat moved by at most 0.11 eV (10% of its mean size), but for one case whose new search missed the lowest heap, by 2.0 eV."], "members": [{"member": "2 atoms", "note": "The surface reacts, and a lower structure may well have been missed.", "r²SCAN+rVV10": 2.58, "PBEsol": 2.5, "rev-vdW-DF2": 2.43}, {"member": "3 atoms", "note": "The surface reacts, and a lower structure may well have been missed.", "r²SCAN+rVV10": 2.19, "PBEsol": 2.03, "rev-vdW-DF2": 2.03}], "agreement": {"margin": 0.04, "all methods": {"on_each_member's_sign": {"agree": 2, "disagree": 0}, "on_each_pair's_order": {"agree": 1, "disagree": 0}}, "PBEsol against r²SCAN+rVV10": {"on_each_member's_sign": {"agree": 2, "disagree": 0}, "on_each_pair's_order": {"agree": 1, "disagree": 0}, "mean_difference": -0.12, "mean_absolute_difference_as_percent_of_the_mean_size": 5.0, "mean_absolute_difference_in_changes_between_members_as_percent_of_their_mean_size": 20.5}, "rev-vdW-DF2 against r²SCAN+rVV10": {"on_each_member's_sign": {"agree": 2, "disagree": 0}, "on_each_pair's_order": {"agree": 1, "disagree": 0}, "mean_difference": -0.155, "mean_absolute_difference_as_percent_of_the_mean_size": 6.5, "mean_absolute_difference_in_changes_between_members_as_percent_of_their_mean_size": 2.6}}}]}